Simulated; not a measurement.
{"series": "Wet etching by OH⁻ with N(CH₃)₄⁺, with 3 further water molecules: SiF–NHSiH₃, with F or NHSiH₃ on the centre", "what_changes": "the number of NHSiH₃ groups on the centre", "about": "These values are gathered from the members' own records, and the series may have further members that aren't given here. A pair of members is compared in the methods that have both. The methods disagree on it if two put it in opposite orders, each by more than any stated margin, and it's otherwise too close to tell if one is within that margin. Signs are counted likewise. A percentage is null where the mean size is within the margin. Agreement between methods doesn't show that they're right.", "quantities": [{"quantity": "the free-energy barrier at 25 °C, in kJ/mol, as the largest rise from the separate reactants, their complex or an intermediate", "methods_and_checks": ["Each cluster is a free molecule, whose name gives the bond that breaks after a dash, or as atoms 1 and 2 of its SMILES, and one step's rate isn't a film's etch rate. The functionals' values are def2-TZVPD single points by PySCF 2.15.1, in SMD water unless another continuum is named, on B3LYP-D4's structures, which a learned potential proposed, and with B3LYP-D4's vibrations. Any CCSD(T) is Psi4 1.11's DLPNO, with MP2's correction to the basis limit and ωB97M-V's solvation. The separate reactants are the cluster alone, and the etchant with its waters, each at 1 mol/L but for water, which is pure. Every method's barrier is along the path whose top is the lowest found by ωB97M-V, though it may start from a minimum beside that path, and every method's highest free energy is on that same path, which needn't be the lowest by the other methods. These calculations missed their check against measurements. ωB97M-V's barriers are 13 kJ/mol (17%) off on average for molecules in water, and order 49 of 53 clearly different pairs rightly, but its differences are about as far off as the measured ones are large. Against films' etch rates it's 27 kJ/mol (30%) off for Si, Ge and their compounds, and 44 (54%) too low for metals' oxides. It orders only 24 of 35 clear pairs of films rightly, and wrongly makes nitride faster than silica in dilute HF, and Ge slower than Si in H₂O₂.", "Water's own path also runs in such a bath, so a barrier above water's doesn't mean that this etchant slows the step.", "The etchant's parts start together, and the cost of bringing them together from a dilute bath is left out."], "members": [{"member": "SiF₃–NHSiH₃", "note": "Associative. Its zero leaves out the coming together of C₄H₁₂N⁺ and OH⁻ from a dilute bath, whose free energy is +6 kJ/mol by ωB97M-V at 1 mol/L, from three waters round each.", "ωB97M-V": 63.3, "PBE0-D3(BJ)": 54.3, "r²SCAN-D4": 47.5, "LC-ωPBE-D3(BJ)": 59.7, "ωB97M-V in C-PCM": 65.9}, {"member": "Si(NHSiH₃)F₂–NHSiH₃", "note": "Associative. Its zero leaves out the coming together of C₄H₁₂N⁺ and OH⁻ from a dilute bath, whose free energy is +6 kJ/mol by ωB97M-V at 1 mol/L, from three waters round each. Its record lists a doubt.", "ωB97M-V": 52.1, "PBE0-D3(BJ)": 44.7, "r²SCAN-D4": 41.4, "LC-ωPBE-D3(BJ)": 49.4, "ωB97M-V in C-PCM": 54.2}, {"member": "Si(NHSiH₃)₂F–NHSiH₃", "note": "Associative. Its zero leaves out the coming together of C₄H₁₂N⁺ and OH⁻ from a dilute bath, whose free energy is +6 kJ/mol by ωB97M-V at 1 mol/L, from three waters round each.", "ωB97M-V": 38.0, "PBE0-D3(BJ)": 37.9, "r²SCAN-D4": 31.7, "LC-ωPBE-D3(BJ)": 39.9, "ωB97M-V in C-PCM": 56.2}], "agreement": {"margin": 4.0, "all methods": {"on_each_member's_sign": {"agree": 3, "disagree": 0}, "on_each_pair's_order": {"agree": 2, "disagree": 0, "too_close_to_tell": 1}}, "PBE0-D3(BJ) against ωB97M-V": {"on_each_member's_sign": {"agree": 3, "disagree": 0}, "on_each_pair's_order": {"agree": 3, "disagree": 0}, "mean_difference": -5.5, "mean_absolute_difference_as_percent_of_the_mean_size": 10.8, "mean_absolute_difference_in_changes_between_members_as_percent_of_their_mean_size": 35.2}, "r²SCAN-D4 against ωB97M-V": {"on_each_member's_sign": {"agree": 3, "disagree": 0}, "on_each_pair's_order": {"agree": 3, "disagree": 0}, "mean_difference": -10.9, "mean_absolute_difference_as_percent_of_the_mean_size": 21.4, "mean_absolute_difference_in_changes_between_members_as_percent_of_their_mean_size": 37.5}, "LC-ωPBE-D3(BJ) against ωB97M-V": {"on_each_member's_sign": {"agree": 3, "disagree": 0}, "on_each_pair's_order": {"agree": 3, "disagree": 0}, "mean_difference": -1.47, "mean_absolute_difference_as_percent_of_the_mean_size": 5.3, "mean_absolute_difference_in_changes_between_members_as_percent_of_their_mean_size": 21.7}, "ωB97M-V in C-PCM against ωB97M-V": {"on_each_member's_sign": {"agree": 3, "disagree": 0}, "on_each_pair's_order": {"agree": 2, "disagree": 0, "too_close_to_tell": 1}, "mean_difference": 7.63, "mean_absolute_difference_as_percent_of_the_mean_size": 14.9, "mean_absolute_difference_in_changes_between_members_as_percent_of_their_mean_size": 63.6}}}, {"quantity": "the path's highest free energy above the separate reactants at 25 °C, in kJ/mol", "methods_and_checks": ["Each cluster is a free molecule, whose name gives the bond that breaks after a dash, or as atoms 1 and 2 of its SMILES, and one step's rate isn't a film's etch rate. The functionals' values are def2-TZVPD single points by PySCF 2.15.1, in SMD water unless another continuum is named, on B3LYP-D4's structures, which a learned potential proposed, and with B3LYP-D4's vibrations. Any CCSD(T) is Psi4 1.11's DLPNO, with MP2's correction to the basis limit and ωB97M-V's solvation. The separate reactants are the cluster alone, and the etchant with its waters, each at 1 mol/L but for water, which is pure. Every method's barrier is along the path whose top is the lowest found by ωB97M-V, though it may start from a minimum beside that path, and every method's highest free energy is on that same path, which needn't be the lowest by the other methods. These calculations missed their check against measurements. ωB97M-V's barriers are 13 kJ/mol (17%) off on average for molecules in water, and order 49 of 53 clearly different pairs rightly, but its differences are about as far off as the measured ones are large. Against films' etch rates it's 27 kJ/mol (30%) off for Si, Ge and their compounds, and 44 (54%) too low for metals' oxides. It orders only 24 of 35 clear pairs of films rightly, and wrongly makes nitride faster than silica in dilute HF, and Ge slower than Si in H₂O₂.", "Water's own path also runs in such a bath, so a barrier above water's doesn't mean that this etchant slows the step.", "The etchant's parts start together, and the cost of bringing them together from a dilute bath is left out."], "members": [{"member": "SiF₃–NHSiH₃", "ωB97M-V": 17.4, "PBE0-D3(BJ)": 19.1, "r²SCAN-D4": 14.9, "LC-ωPBE-D3(BJ)": 21.3, "ωB97M-V in C-PCM": 13.0}, {"member": "Si(NHSiH₃)F₂–NHSiH₃", "ωB97M-V": 23.9, "PBE0-D3(BJ)": 25.1, "r²SCAN-D4": 21.4, "LC-ωPBE-D3(BJ)": 28.1, "ωB97M-V in C-PCM": 17.4}, {"member": "Si(NHSiH₃)₂F–NHSiH₃", "ωB97M-V": 34.9, "PBE0-D3(BJ)": 37.9, "r²SCAN-D4": 31.7, "LC-ωPBE-D3(BJ)": 39.9, "ωB97M-V in C-PCM": 32.5}], "agreement": {"margin": 4.0, "all methods": {"on_each_member's_sign": {"agree": 3, "disagree": 0}, "on_each_pair's_order": {"agree": 3, "disagree": 0}}, "PBE0-D3(BJ) against ωB97M-V": {"on_each_member's_sign": {"agree": 3, "disagree": 0}, "on_each_pair's_order": {"agree": 3, "disagree": 0}, "mean_difference": 1.97, "mean_absolute_difference_as_percent_of_the_mean_size": 7.7, "mean_absolute_difference_in_changes_between_members_as_percent_of_their_mean_size": 10.3}, "r²SCAN-D4 against ωB97M-V": {"on_each_member's_sign": {"agree": 3, "disagree": 0}, "on_each_pair's_order": {"agree": 3, "disagree": 0}, "mean_difference": -2.73, "mean_absolute_difference_as_percent_of_the_mean_size": 10.8, "mean_absolute_difference_in_changes_between_members_as_percent_of_their_mean_size": 4.0}, "LC-ωPBE-D3(BJ) against ωB97M-V": {"on_each_member's_sign": {"agree": 3, "disagree": 0}, "on_each_pair's_order": {"agree": 3, "disagree": 0}, "mean_difference": 4.37, "mean_absolute_difference_as_percent_of_the_mean_size": 17.2, "mean_absolute_difference_in_changes_between_members_as_percent_of_their_mean_size": 6.3}, "ωB97M-V in C-PCM against ωB97M-V": {"on_each_member's_sign": {"agree": 3, "disagree": 0}, "on_each_pair's_order": {"agree": 3, "disagree": 0}, "mean_difference": -4.43, "mean_absolute_difference_as_percent_of_the_mean_size": 17.5, "mean_absolute_difference_in_changes_between_members_as_percent_of_their_mean_size": 23.4}}}]}